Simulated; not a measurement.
{"series": "Wet etching by water, helped by NH₃, with 3 further water molecules: Si–H on cages cut from silicon", "what_changes": "the site", "about": "These values are gathered from the members' own records, and the series may have further members that aren't given here. A pair of members is compared in the methods that have both. The methods disagree on it if two put it in opposite orders, each by more than any stated margin, and it's otherwise too close to tell if one is within that margin. Signs are counted likewise. A percentage is null where the mean size is within the margin. Agreement between methods doesn't show that they're right.", "quantities": [{"quantity": "the free-energy barrier at 25 °C, in kJ/mol, as the largest rise from the separate reactants, their complex or an intermediate", "methods_and_checks": ["Each cluster is a free molecule, whose name gives the bond that breaks after a dash, or as atoms 1 and 2 of its SMILES, and one step's rate isn't a film's etch rate. The functionals' values are def2-TZVPD single points by PySCF 2.15.1, in SMD water unless another continuum is named, on B3LYP-D4's structures, which a learned potential proposed, and with B3LYP-D4's vibrations. Any CCSD(T) is Psi4 1.11's DLPNO, with MP2's correction to the basis limit and ωB97M-V's solvation. The separate reactants are the cluster alone, and the etchant with its waters, each at 1 mol/L but for water, which is pure. Every method's barrier is along the path whose top is the lowest found by ωB97M-V, though it may start from a minimum beside that path, and every method's highest free energy is on that same path, which needn't be the lowest by the other methods. These calculations missed their check against measurements. ωB97M-V's barriers are 13 kJ/mol (17%) off on average for molecules in water, and order 49 of 53 clearly different pairs rightly, but its differences are about as far off as the measured ones are large. Against films' etch rates it's 27 kJ/mol (30%) off for Si, Ge and their compounds, and 44 (54%) too low for metals' oxides. It orders only 24 of 35 clear pairs of films rightly, and wrongly makes nitride faster than silica in dilute HF, and Ge slower than Si in H₂O₂.", "Water's own path also runs in such a bath, so a barrier above water's doesn't mean that this etchant slows the step."], "members": [{"member": "Si–H at a corner of a ten-atom cage cut from silicon and capped with H, as on a (111) face", "note": "Associative.", "ωB97M-V": 115.9, "PBE0-D3(BJ)": 106.4, "r²SCAN-D4": 104.7, "LC-ωPBE-D3(BJ)": 115.2, "ωB97M-V in C-PCM": 129.1}, {"member": "SiH–H on an edge of a ten-atom cage cut from silicon and capped with H, as on a (100) face", "note": "Associative.", "ωB97M-V": 95.7, "PBE0-D3(BJ)": 82.2, "r²SCAN-D4": 79.4, "LC-ωPBE-D3(BJ)": 91.1, "ωB97M-V in C-PCM": 100.9}, {"member": "Si(OH)–H on an edge of a ten-atom cage cut from silicon and capped with H, as on a (100) face", "note": "Associative. Its record lists a doubt.", "ωB97M-V": 74.1, "PBE0-D3(BJ)": 71.3, "LC-ωPBE-D3(BJ)": 75.8, "ωB97M-V in C-PCM": 80.8}, {"member": "Si–H on the dimer of a nine-atom cage cut from Si(100) and capped with H", "note": "Associative.", "ωB97M-V": 108.4, "PBE0-D3(BJ)": 97.1, "r²SCAN-D4": 90.0, "LC-ωPBE-D3(BJ)": 108.5, "ωB97M-V in C-PCM": 109.5}]}, {"quantity": "the path's highest free energy above the separate reactants at 25 °C, in kJ/mol", "methods_and_checks": ["Each cluster is a free molecule, whose name gives the bond that breaks after a dash, or as atoms 1 and 2 of its SMILES, and one step's rate isn't a film's etch rate. The functionals' values are def2-TZVPD single points by PySCF 2.15.1, in SMD water unless another continuum is named, on B3LYP-D4's structures, which a learned potential proposed, and with B3LYP-D4's vibrations. Any CCSD(T) is Psi4 1.11's DLPNO, with MP2's correction to the basis limit and ωB97M-V's solvation. The separate reactants are the cluster alone, and the etchant with its waters, each at 1 mol/L but for water, which is pure. Every method's barrier is along the path whose top is the lowest found by ωB97M-V, though it may start from a minimum beside that path, and every method's highest free energy is on that same path, which needn't be the lowest by the other methods. These calculations missed their check against measurements. ωB97M-V's barriers are 13 kJ/mol (17%) off on average for molecules in water, and order 49 of 53 clearly different pairs rightly, but its differences are about as far off as the measured ones are large. Against films' etch rates it's 27 kJ/mol (30%) off for Si, Ge and their compounds, and 44 (54%) too low for metals' oxides. It orders only 24 of 35 clear pairs of films rightly, and wrongly makes nitride faster than silica in dilute HF, and Ge slower than Si in H₂O₂.", "Water's own path also runs in such a bath, so a barrier above water's doesn't mean that this etchant slows the step."], "members": [{"member": "Si–H at a corner of a ten-atom cage cut from silicon and capped with H, as on a (111) face", "ωB97M-V": 115.9, "PBE0-D3(BJ)": 106.4, "r²SCAN-D4": 104.7, "LC-ωPBE-D3(BJ)": 115.2, "ωB97M-V in C-PCM": 129.1}, {"member": "SiH–H on an edge of a ten-atom cage cut from silicon and capped with H, as on a (100) face", "ωB97M-V": 95.7, "PBE0-D3(BJ)": 82.2, "r²SCAN-D4": 79.4, "LC-ωPBE-D3(BJ)": 91.1, "ωB97M-V in C-PCM": 100.9}, {"member": "Si(OH)–H on an edge of a ten-atom cage cut from silicon and capped with H, as on a (100) face", "ωB97M-V": 74.1, "PBE0-D3(BJ)": 71.3, "LC-ωPBE-D3(BJ)": 75.8, "ωB97M-V in C-PCM": 80.8}, {"member": "Si–H on the dimer of a nine-atom cage cut from Si(100) and capped with H", "ωB97M-V": 108.4, "PBE0-D3(BJ)": 97.1, "r²SCAN-D4": 90.0, "LC-ωPBE-D3(BJ)": 108.5, "ωB97M-V in C-PCM": 109.5}]}]}